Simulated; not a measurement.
{"film": "amorphous In–Ga–Zn oxide (In:Ga:Zn = 3:1:1)", "defect": "one Cl in place of an O", "series": "Cl atoms in place of O in amorphous In–Ga–Zn oxide (In:Ga:Zn = 3:1:1), from site to site", "method": "Plane-wave PAW DFT in our DFT code, at the one k-point (¼, ¼, ¼) and at the film's own fixed lattice. r²SCAN found the structures, with the middle of a smooth cutoff at 330 eV in the searches and then at 540 eV. HSE06, DD-PBE0 and HISS are single points at those structures, at 510 eV. DD-PBE0 has 1/ε∞ = 0.26 of exact exchange, by the film's calculated ε∞, and HISS is a double range-separated hybrid. An even number of electrons was relaxed without spin, and then tested for a lower magnetic state in r²SCAN, but not in the hybrids. \"HSE06, relaxed\" is no single point, but has each structure converged again in HSE06. At each charge DFT relaxed starting structures about the site. Where a first round of those gave a form of the wanted sort, with an even number of electrons, a learned potential proposed more. The lowest form of that sort was taken, which needn't be the lowest in the cell. Where hops were searched, it then settled, step by step, into any lower minimum that it reaches with its charge kept, either over less than 0.2 eV or, if that minimum is no hop away, by a way no higher than its lowest hop. The film wasn't annealed about it. At +1 it's the ion Cl⁻ at the chosen O's site, or within 2.5 Å of it. At −1, r²SCAN searched for a form that traps two further electrons on metals, of which one lies within 4.2 Å of that site or of the ion. Where there is none, or the level (+1/−1) lies over the conduction edge, it's a shallow donor as far as this search shows, and any such trap is at most metastable. Its starts had the ion at or beside its site, so that form and level are for an ion that has had no time to diffuse away. Parting into a neutral vacancy and a distant ion is often lower, and is estimated apart, where both were calculated. That adds the vacancy's formation energy to that of the added ion that is its cell's lowest in r²SCAN, with no interaction or barrier. Charge 0 wasn't searched, since all three traps of one electron that we tested gave it to the band in a larger cell. A hop moves the defect by over 1.5 Å, or changes which anions are bonded to each other. It keeps its charge all the way, and in r²SCAN has a barrier back of at least 0.15 eV. Ways on which the charge leaves for a band weren't aimed at, and don't count. A move of under 2.5 Å counts only if the ion both loses a metal and gains one. Changing places with an O was hardly searched. A hop may only cross the void that it's in, and leaving that can take several times as much, so the lowest doesn't show how mobile it is. Its hops were aimed at places between the film's atoms. Most leave its own site vacant, though an O may move in. Those by way of a second vacancy, which may be far lower, weren't searched. A hop's barrier is r²SCAN's highest saddle over the start, with no zero-point energy or correction for images. Where it has several, those within 0.1 eV of that one were tested too, and some lower ones, as where its prefactor is large. Its rate adds the waiting time over any of them that lengthens the wait by a quarter or more in some method. An untested one may still be the slowest. A rate is along that one way, and counts no time in any minimum but the start. A hop's end may fall further. A single hop may be undone, so these aren't the activation energies of diffusion. Climbing-image nudged elastic bands (NEBs) ran towards the likeliest neighbouring minima. A saddle was sought at each hump, and any that converged was relaxed down both sides, until saddles, or NEBs with no hump, joined the two ends, or a few rounds had run. The lowest hops found are given, with each sort of end in turn. Rates are from harmonic transition-state theory with quantum modes and no thermal expansion, times Skodje and Truhlar's tunnelling factor for a parabolic barrier. A prefactor is one saddle's rate divided by exp(−barrier/kT), so it includes the zero-point energy, which the barrier leaves out. Every method's rate has r²SCAN's prefactor, in which any other mode within 15 cm⁻¹ of zero counts as 15. The modes are the whole cell's, at the lower cutoff. Structures and charges are r²SCAN's. A way that was still unjoined after a few rounds of NEBs was dropped, unless those put it under every joined hop, in which case more were run. In, Ga and Zn count as bonded to O, F or N within 2.65, 2.35 and 2.5 Å, and to Cl within 0.35 more. Two anions are bonded within 2.1 Å, or 2.3 with Cl. A metal's count of O leaves out an added O₂. Its bond to O is broken or made if it passes that length by 0.15 Å on both sides.", "film's_making": "The film is modelled by 8 cubic, periodic and stoichiometric cells of 168 atoms, with no surface and no hydrogen of their own. A learned potential cooled each from a melt, at 10 K/ps from 1,900 to 700 K, at no pressure. r²SCAN relaxed the cells to zero pressure, though a cube keeps a shear stress of about 1 GPa, and aged them: it put a vacancy (neutral, and +2) or a proton at each O, or a hydride beside each metal atom, relaxed, undid that and relaxed again, and kept any form that was over 0.04 eV lower with no O–O or metal–metal bond. A wider search can still find lower ones. A sputtered or ALD film isn't made so, and its structure may differ.", "known_errors": "At 14 sites of seven such defects in two compositions, r²SCAN's search was repeated with about twice the starts and paths. Two, of F and Cl in an O's place, found lower starts and hadn't ended. Of the others' 14 lowest barriers, eight stayed within 0.05 eV, and six fell, by 3 to 23%, so a lower hop is often missed. Converged again in cells four times as large, in r²SCAN at the lower cutoff, 13 barriers moved by 0.06 eV (root mean square; 4% of their mean), and one of them by about 20%. Another, which moves 26 atoms, didn't converge there. At the same structures, 94 r²SCAN barriers, none of them O₂'s, differed in VASP by 0.05 eV (root mean square; 4% of their mean), and the oxide ion's by 9%. Against the RPA at the same structures, 131 barriers of F, Cl, N₂ and the oxide ion differed by 8% in r²SCAN, 4% in HSE06, 5% in DD-PBE0 and 14% in HISS (root mean squares, over their mean of 1.3 eV). These defects' prefactors weren't tested, and nor was the harmonic approximation.", "lab_check": "We know of no measured barrier or rate that is surely this defect's, so these values are unchecked.", "cell": {"atoms": "In42 Ga14 Zn14 O98", "side_Å": 13.01, "film's_density_g/cm³": 6.27}, "site": "cell 1, site 124 (In3), an O that was chosen at random, apart from its cell's others", "charges": [{"charge": "+1", "start": {"it_is": "a chloride ion", "its_anions": [{"atom": "Cl", "its_metals_(and_how_many_O_each_has)": "In at 2.52 Å (5 O), In at 2.53 Å (5 O)", "Bader_charge_e": -0.65}]}, "search": "36 relaxations at neighbouring places, 8 NEBs and 6 saddles, some of which may be the same", "hops": [{"hop": "Cl moves to another place", "its_move_Å": 1.56, "its_metals": {"kept": "In", "lost": "In", "gained": "In"}, "from_its_site_at_the_start_and_the_end_Å": [0.9, 2.5], "an_O_ends_within_1_Å_of_where_it_was": false, "saddles_on_the_way": 2, "film's_change": {"furthest_move": "Cl by 1.56 Å", "move_over_0.5_Å": "1 Cl, 3 O and 2 In", "bonds_broken": "2 In–O and 1 Zn–O", "bonds_made": "1 In–O"}, "saddle": {"its_unstable_mode_moves_most": "Cl", "its_anions": [{"atom": "Cl", "its_metals_(and_how_many_O_each_has)": "In at 2.49 Å (4 O), In at 2.81 Å (5 O)", "Bader_charge_e": -0.68}], "atoms_within_3.5_Å_of_the_moving_Cl_xyz": "Cl 0.00 0.00 0.00; In -1.80 -1.65 -0.49; In 2.33 0.69 1.42; O 2.93 -0.45 -0.34; O -2.07 -0.39 -2.20; O 1.60 2.47 0.78; In -0.29 0.21 -3.05; O 1.44 -1.20 -2.45; In 1.96 -2.34 -0.66; O 1.46 -0.59 2.76; O -1.45 0.28 2.83; O 1.14 1.71 -2.48; O -1.46 -2.56 1.35; Zn 1.18 3.01 -1.00; O -3.41 -0.46 0.38", "imaginary_wavenumber_cm⁻¹": 52}, "end": {"it_is": "a chloride ion", "its_anions": [{"atom": "Cl", "its_metals_(and_how_many_O_each_has)": "In at 2.46 Å (4 O), In at 2.81 Å (5 O)", "Bader_charge_e": -0.66}]}, "end_over_the_start_eV": {"r²SCAN": -0.04, "HSE06": 0.09, "DD-PBE0": 0.11, "HISS": 0.27, "HSE06, relaxed": 0.09}, "barrier_eV": {"r²SCAN": 0.23, "HSE06": 0.23, "DD-PBE0": 0.24, "HISS": 0.31, "HSE06, relaxed": 0.22}, "barrier's_range_across_methods": {"eV": 0.09, "percent_of_their_mean": 36}, "zero-point_change_eV": -0.02, "other_saddles_that_slow_it": [{"over_r²SCAN's_highest_eV": {"r²SCAN": -0.08, "HSE06": -0.12, "DD-PBE0": -0.13, "HISS": -0.19}, "imaginary_wavenumber_cm⁻¹": 53, "zero-point_change_eV": -0.01, "prefactor_THz": {"100 °C": 4.3, "250 °C": 4.3, "400 °C": 4.3}}], "rates": {"100 °C": {"prefactor_THz": 30.0, "log10_of_the_rate_per_second": {"r²SCAN": 10.2, "HSE06": 10.3, "DD-PBE0": 10.2, "HISS": 9.3, "HSE06, relaxed": 10.4}, "range_in_decades": 1.1}, "250 °C": {"prefactor_THz": 28.0, "log10_of_the_rate_per_second": {"r²SCAN": 10.9, "HSE06": 11.1, "DD-PBE0": 11.0, "HISS": 10.4, "HSE06, relaxed": 11.1}, "range_in_decades": 0.7}, "400 °C": {"prefactor_THz": 27.0, "log10_of_the_rate_per_second": {"r²SCAN": 11.3, "HSE06": 11.5, "DD-PBE0": 11.4, "HISS": 11.0, "HSE06, relaxed": 11.5}, "range_in_decades": 0.5}}, "notes": ["In HISS there is little or no barrier back, so the end wouldn't last.", "Its rates count the other saddle given too, while the barrier and the prefactor beside them are those of r²SCAN's highest alone. A height over it is from single points at both saddles, as the search left them, with spin tested only at a narrow gap. Relaxed HSE06 takes HSE06's."]}], "barriers_of_the_other_hops_that_were_found,_in_r²SCAN_at_the_lower_cutoff_eV": [3.14], "notes": ["While its hops were searched, it settled 0.07 eV under the first search's lowest form, in r²SCAN, and they start from there."]}], "note_on_the_runs": "A run of rough relaxations has up to four, with the time of all and the steps of the longest.", "run_times": ["rough r²SCAN relaxations of a search, in our DFT code, 10 runs (168 atoms): 381 to 1,661 s each on 4 vCPUs (AMD EPYC, Intel Xeon).", "rough r²SCAN bands, with their saddles and descents, in our DFT code, 8 runs (168 atoms): 309 to 2,798 s each on 4 vCPUs (AMD EPYC, Intel Xeon).", "r²SCAN saddle search and single point, in our DFT code (168 atoms): 305 s on 8 vCPUs (AMD EPYC 9755).", "single points in HSE06, DD-PBE0, HISS, with the search for lower states, in our DFT code, 2 runs (168 atoms): 40 to 41 s each on one H100.", "HSE06 saddle search and single point, in our DFT code (168 atoms): 38 s on one H100.", "r²SCAN relaxation and single point, in our DFT code (168 atoms): 222 s on 8 vCPUs (AMD EPYC 9755).", "HSE06 relaxation and single point, in our DFT code (168 atoms): 22 s on one H100.", "the whole cell's rough r²SCAN force constants, by finite differences, in our DFT code, 3 runs (168 atoms): 193 to 199 s each on one H100.", "single points in r²SCAN, HSE06, DD-PBE0, HISS, with the search for lower states, in our DFT code, 2 runs (168 atoms): 41 to 56 s each on one H100."]}